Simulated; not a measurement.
{"property": "energy of slip along a plane", "host": "CdTe", "host_structure": "zinc-blende", "slip": "slip by 1/2[1 -1 0] on (1 1 1), in the glide set", "series": ["The slip by 1/2[1 -1 0] on (1 1 1), in the glide set in zinc-blende crystals", "Slip in zinc-blende CdTe"], "definition": "It's the generalised stacking-fault energy: the excess over the perfect crystal, for each unit of area, as the crystal above a plane slips on that below. Its highest value is the unstable fault energy, and isn't a dislocation's Peierls barrier. On the straight path the atoms and the cell relax only along the normal. Its second half mirrors its first. On the free path they also relax sideways, at right angles to the vector. No atom relaxes along the vector, and the plane keeps its smallest cell, so a lower route may exist.", "method": "r²SCAN, with plane waves and PAW, in a leaning periodic cell of 12 atoms with no vacuum, and one slip plane in its 23 Å. The learned potential PET-MAD mapped 187 shifts, up to 1.6 Å to either side of the straight path. Its lowest route gave the free path's starts. The plane waves faded out smoothly about a cutoff of 390 eV, with Gaussian smearing of 0.05 eV, and energies are taken to zero width. It was relaxed on 6×6×1 (generalised) k-points, and its energy is on 10×10×1 (generalised). The DFT code's search for lower electronic states ran on each final structure, and included magnetic ones. HSE06, PBEsol and LDA repeated the highest points as single points on r²SCAN's structures, at 300, 300 and 300 eV. The structures were scaled by 0.990 for PBEsol and 0.977 for LDA, which brings the pure host to that functional's own volume. HSE06 took the coarser mesh, and its energies add r²SCAN's change from that to the finer one. There is no spin–orbit coupling, and no vibration or temperature. Neighbours are listed out to 3.46 Å, or to 1.22 times the nearest one's distance if that is more.", "known_errors": "The energy of slip hasn't been checked against measurements. Cells half as long again moved six curves' tops by 0.3% on average. A search on a wider grid, with about four times the points, found no lower unbroken path for any of 20 curves drawn at random.", "doubts": ["Some of these results are doubtful; see the notes after them."], "geometry_r2SCAN": {"vector_in_the_printed_cells_ang": [2.318, -4.016, 0.0], "its_length_ang": 4.637, "gap_between_the_atomic_planes_ang": 0.946}, "straight_path": {"highest_energy_mJ_per_m2": {"r2SCAN": 1625, "HSE06": 1634, "PBEsol": 1658, "LDA": 1805}, "agreement": "The methods agree on the sign. They span 180, or 11% of their mean size.", "its_share_of_the_vector": 0.5, "steepest_slope_r2SCAN_GPa": 13.04, "curve_r2SCAN": {"share_of_the_vector": [0.062, 0.125, 0.188, 0.25, 0.312, 0.375, 0.438, 0.5], "energy_mJ_per_m2": [142, 482, 848, 1149, 1370, 1516, 1599, 1625], "restoring_stress_GPa": [9.3, 13.03, 11.75, 8.98, 6.18, 3.82, 1.82, 0.0], "expansion_along_the_normal_ang": [0.1, 0.32, 0.56, 0.75, 0.9, 1.01, 1.07, 1.09], "gap_on_the_mesh_eV": [1.54, 1.08, 0.6, 0.23, 0.02, 0.07, 0.06, 0.05], "shortest_distance_across_the_plane_ang": ["Te–Cd 2.65", "Te–Cd 2.56", "Te–Cd 2.53", "Te–Cd 2.52", "Te–Cd 2.52", "Te–Cd 2.52", "Te–Cd 2.52", "Te–Cd 2.52"]}, "at_the_highest_point_r2SCAN": {"on_the_coarser_mesh_mJ_per_m2": 1619, "nearest_inequivalent_atoms": [{"element": "Te", "height_ang": -4.82, "neighbours_ang": "1 Cd at 2.812, 3 Cd at 2.842", "bader_charge_e": -0.59}, {"element": "Cd", "height_ang": -3.87, "neighbours_ang": "1 Te at 2.797, 3 Te at 2.842", "bader_charge_e": 0.65}, {"element": "Te", "height_ang": -1.07, "neighbours_ang": "1 Cd at 2.523, 1 Cd at 2.797", "bader_charge_e": -0.58}, {"element": "Cd", "height_ang": 1.07, "neighbours_ang": "1 Te at 2.523, 1 Te at 2.737", "bader_charge_e": 0.51}, {"element": "Te", "height_ang": 3.81, "neighbours_ang": "1 Cd at 2.737, 3 Cd at 2.853", "bader_charge_e": -0.59}, {"element": "Cd", "height_ang": 4.79, "neighbours_ang": "1 Te at 2.806, 3 Te at 2.853", "bader_charge_e": 0.62}], "cell_ang": [[4.637, 0.0, 0.0], [2.318, 4.016, 0.0], [-1.159, 2.008, 23.807]], "atoms_ang": ["Cd 2.318 1.339 0.585", "Te 2.318 1.339 3.394", "Cd 4.637 2.677 4.377", "Te 4.637 2.677 7.189", "Cd 2.318 4.016 8.144", "Te 2.318 4.016 10.941", "Cd 1.159 3.346 13.080", "Te 1.159 3.346 15.818", "Cd 3.478 4.685 16.805", "Te 3.478 4.685 19.610", "Cd 3.478 2.008 20.599", "Te 3.478 2.008 23.408"]}}, "free_path": {"highest_energy_mJ_per_m2": {"r2SCAN": 502, "HSE06": 492, "PBEsol": 541, "LDA": 600}, "agreement": "The methods agree on the sign. They span 108, or 20% of their mean size.", "its_share_of_the_vector": 0.25, "curve_r2SCAN": {"share_of_the_vector": [0.062, 0.125, 0.188, 0.25, 0.312, 0.375, 0.438, 0.5, 0.562, 0.625, 0.688, 0.75, 0.812, 0.875, 0.938], "energy_mJ_per_m2": [124, 325, 458, 502, 461, 330, 131, 9.2, 131, 330, 461, 502, 457, 325, 124], "restoring_stress_GPa": [7.07, 6.08, 3.06, 0.07, -2.96, -5.99, -6.98, 0.0, 6.98, 5.99, 2.96, -0.07, -3.06, -6.08, -7.07], "expansion_along_the_normal_ang": [0.08, 0.23, 0.33, 0.36, 0.33, 0.24, 0.1, 0.02, 0.1, 0.24, 0.33, 0.36, 0.33, 0.23, 0.08], "move_to_the_side_ang": [-0.1, -0.3, -0.53, -0.7, -0.87, -1.06, -1.25, -1.33, -1.25, -1.06, -0.87, -0.7, -0.53, -0.3, -0.1], "gap_on_the_mesh_eV": [1.56, 1.28, 1.09, 1.02, 1.08, 1.28, 1.55, 1.72, 1.55, 1.28, 1.08, 1.02, 1.09, 1.28, 1.56], "shortest_distance_across_the_plane_ang": ["Te–Cd 2.70", "Te–Cd 2.67", "Te–Cd 2.68", "Te–Cd 2.69", "Te–Cd 2.68", "Te–Cd 2.67", "Te–Cd 2.70", "Te–Cd 2.84", "Te–Cd 2.70", "Te–Cd 2.67", "Te–Cd 2.68", "Te–Cd 2.69", "Te–Cd 2.68", "Te–Cd 2.67", "Te–Cd 2.70"]}, "at_the_highest_point_r2SCAN": {"on_the_coarser_mesh_mJ_per_m2": 502, "nearest_inequivalent_atoms": [{"element": "Te", "height_ang": -4.45, "neighbours_ang": "1 Cd at 2.826, 1 Cd at 2.837, 2 Cd at 2.843", "bader_charge_e": -0.61}, {"element": "Cd", "height_ang": -3.5, "neighbours_ang": "1 Te at 2.816, 1 Te at 2.837, 2 Te at 2.843", "bader_charge_e": 0.64}, {"element": "Te", "height_ang": -0.68, "neighbours_ang": "2 Cd at 2.692, 1 Cd at 2.816", "bader_charge_e": -0.64}, {"element": "Cd", "height_ang": 0.68, "neighbours_ang": "2 Te at 2.692, 1 Te at 2.800", "bader_charge_e": 0.61}, {"element": "Te", "height_ang": 3.48, "neighbours_ang": "1 Cd at 2.800, 1 Cd at 2.840, 2 Cd at 2.845", "bader_charge_e": -0.61}, {"element": "Cd", "height_ang": 4.44, "neighbours_ang": "1 Te at 2.827, 1 Te at 2.840, 2 Te at 2.845", "bader_charge_e": 0.62}], "cell_ang": [[4.637, 0.0, 0.0], [2.318, 4.016, 0.0], [-0.026, -1.354, 23.081]], "atoms_ang": ["Cd 2.347 1.355 0.421", "Te 2.347 1.355 3.248", "Cd 4.666 2.694 4.209", "Te 4.654 2.687 7.035", "Cd 4.650 0.007 7.986", "Te 4.629 -0.004 10.802", "Cd 2.311 -0.004 12.169", "Te 2.311 -0.004 14.969", "Cd 4.626 1.332 15.927", "Te 4.639 1.340 18.754", "Cd 2.321 2.679 19.715", "Te 2.321 2.679 22.542"]}}, "perfect_crystal_r2SCAN": {"space_group": "F-43m (216)", "unstrained_cell_to_which_the_indices_refer": {"a_ang": 6.558, "b_ang": 6.558, "c_ang": 6.558, "alpha": 90.0, "beta": 90.0, "gamma": 90.0}, "bulk_modulus_at_fixed_shape_and_sites_GPa": 40, "unstrained_gap_eV": 1.17, "atoms": [{"element": "Cd", "neighbours_ang": "4 Te at 2.839", "bader_charge_e": 0.62}, {"element": "Te", "neighbours_ang": "4 Cd at 2.839", "bader_charge_e": -0.62}]}, "notes_on_the_results": {"doubts": ["In HSE06 the DFT code warned of small_band_overlap. That is a numerical caution on a cell with little or no gap, and not a finding."]}, "run_times": ["r²SCAN relaxation of the perfect crystal, in the DFT code (2 atoms): 9 s on 8 vCPUs (AMD EPYC).", "a search of paths of slip on the learned potential PET-MAD (6 atoms): 19 s on 16 vCPUs (AMD EPYC).", "r²SCAN single points of the perfect crystal, in the DFT code (12 atoms): 59 s on 8 vCPUs (Intel Xeon).", "r²SCAN relaxations and single points along a slip, in the DFT code, 3 runs (12 atoms): 163 to 1,188 s each on 16 vCPUs (AMD EPYC, AMD EPYC 9755, Intel Xeon).", "HSE06 single points on r²SCAN's structures, in the DFT code (12 atoms): 391 s on 16 vCPUs (Intel Xeon 6975P-C).", "PBEsol search for the perfect crystal's volume, in the DFT code (2 atoms): 4 s on 8 vCPUs (AMD EPYC).", "PBEsol single points on r²SCAN's structures, in the DFT code (12 atoms): 50 s on 16 vCPUs (AMD EPYC).", "LDA search for the perfect crystal's volume, in the DFT code (2 atoms): 3 s on 8 vCPUs (AMD EPYC).", "LDA single points on r²SCAN's structures, in the DFT code (12 atoms): 69 s on 16 vCPUs (Intel Xeon)."]}